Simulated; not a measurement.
{"formula": "BaRhF6", "space_group": "R-3", "property": "Bader charges", "method": {"name": "r²SCAN, with Bader's analysis of the density", "program": "our DFT code", "known_error": "In our tests on over 100 crystals, our DFT code's and VASP's mean charges of an element differed by 0.01 e in the median, and by about 0.3 e at most, in perchlorates, where our DFT code's match a calculation with all the electrons."}, "notes": ["A Bader charge is not an oxidation state: in a salt it's usually smaller, and in an alloy it also counts how the atoms share the space.", "Our own script averages the atoms' charges, and gives any maximum of the density on a bond between two like atoms of a non-metal or metalloid to those atoms.", "The remaining notes are on the crystal's structure and ground state.", "r²SCAN can choose the wrong magnetic order, or give one to a crystal that really has none."], "caution": "The crystal's structure or ground state is in some doubt; see the notes after the results.", "structure": {"cell": {"a": 7.378, "c": 7.194}, "sites": [["Ba", "3a", 0, 0, 0], ["Rh", "3b", 0, 0, 0.5], ["F", "18f", 0.0694, 0.2315, 0.6629]], "relaxed_in": "r²SCAN", "starting_structure": "a guess, made by putting other elements into another crystal's structure, and relaxing or resizing it with learned potentials"}, "values": {"mean_charges_e": {"Ba": 1.79, "Rh": 2.02, "F": -0.63}, "mean_basin_volumes_Å3": {"Ba": 22.9, "Rh": 10.4, "F": 13.3}}, "ground_state": {"method": "r²SCAN", "program": "our DFT code", "energy_above_hull_meV_per_atom": 0, "magnetic_order": "ferromagnetic", "kind_of_order_is_decided_in_this_method": false}, "notes_on_the_results": {"notes": ["The remaining notes are on the crystal's structure and ground state.", "The magnetic order is undecided, since the lowest states are too close to rank with confidence.", "A distortion to a lower symmetry strains the crystal by up to 2.1% and shifts atoms by up to 0.02 Å, which is averaged out in the structure that is given.", "Without a U, the gap in r²SCAN of a compound with moments on an open d shell can be several times too narrow.", "The ground state leaves out spin–orbit coupling, which is strong on Rh, and can change or remove the moments, and with them the order and any gap."]}, "run_times": {"this_property": ["Our DFT code, r²SCAN single point with Bader charges (8 atoms, 392 k-points, spin-polarised): 37 s on 16 vCPUs (AMD EPYC)."]}}